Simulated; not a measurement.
{"series": "Local modes of C_O–Si_Ga in β-Ga₂O₃, by charge", "what_changes": "the charge", "about": "These values are gathered from the members' own records, and the series may have further members that aren't given here. A pair of members is compared in the methods that have both. The methods disagree on it if two put it in opposite orders, each by more than any stated margin, and it's otherwise too close to tell if one is within that margin. Signs are counted likewise. A percentage is null where the mean size is within the margin. Agreement between methods doesn't show that they're right.", "quantities": [{"quantity": "the harmonic wavenumber of the highest local vibrational mode of the defect's light atoms and their neighbours, in cm⁻¹", "methods_and_checks": ["Plane-wave PAW DFT in VASP, by finite displacements, in cells of 64 to 224 sites. Each method relaxes the defect itself, on one fixed lattice. A mode counts as local only outside the host's phonon bands, so a defect with none may still vibrate faster than one whose mode lies in a gap between them. Another method's value is for the mode that is highest in r²SCAN, though it may not be that method's own highest. It's r²SCAN's value times their ratio, which may be from a smaller cell or fewer k-points. A small v is a vacancy. For modes of heavier atoms, r²SCAN passed a check against 45 measured lines in semiconductors, with none in an oxide. It found no mode for one. Its harmonic values of the rest were 2.0% off on average and 9% at worst, and its changes between defects in one host were 8% off, with the right sign in 269 of the 270 that were over 3%. HSE06 was about 2% off, and PBEsol and RPBE 3 to 4% too low."], "members": [{"member": "-1", "note": "In r²SCAN it lies 25% above the host's phonon bands. The light atom with the largest share is C (79%), which is nearest to Si at 1.76 Å and Ga at 1.95 Å.", "r²SCAN": 1010.0, "HSE06": 1011.0, "PBEsol": 986.0, "RPBE": 1015.0}, {"member": "0", "note": "In r²SCAN it lies 22% above the host's phonon bands. The light atom with the largest share is C (76%), which is nearest to Si at 1.77 Å and Ga at 1.89 Å.", "r²SCAN": 991.0, "HSE06": 991.0, "PBEsol": 973.0, "RPBE": 995.0}], "agreement": {"margin": 10.0, "all methods": {"on_each_member's_sign": {"agree": 2, "disagree": 0}, "on_each_pair's_order": {"agree": 1, "disagree": 0}}, "HSE06 against r²SCAN": {"on_each_member's_sign": {"agree": 2, "disagree": 0}, "on_each_pair's_order": {"agree": 1, "disagree": 0}, "mean_difference": 0.5, "mean_absolute_difference_as_percent_of_the_mean_size": 0.0, "mean_absolute_difference_in_changes_between_members_as_percent_of_their_mean_size": 5.3}, "PBEsol against r²SCAN": {"on_each_member's_sign": {"agree": 2, "disagree": 0}, "on_each_pair's_order": {"agree": 1, "disagree": 0}, "mean_difference": -21.0, "mean_absolute_difference_as_percent_of_the_mean_size": 2.1, "mean_absolute_difference_in_changes_between_members_as_percent_of_their_mean_size": 31.6}, "RPBE against r²SCAN": {"on_each_member's_sign": {"agree": 2, "disagree": 0}, "on_each_pair's_order": {"agree": 1, "disagree": 0}, "mean_difference": 4.5, "mean_absolute_difference_as_percent_of_the_mean_size": 0.4, "mean_absolute_difference_in_changes_between_members_as_percent_of_their_mean_size": 5.3}}}]}